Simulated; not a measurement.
{"formula": "RaSr3Zr4O12", "space_group": "Amm2", "property": "orbital make-up of the electronic states", "method": {"name": "r²SCAN, with Löwdin's projections of the states", "program": "our DFT code", "known_error": "In our tests on 61 crystals, our DFT code and VASP agreed within 0.05 eV on a centre and 1 point on a share nine times in ten, but another choice of orbitals often changes a share by 10 to 60% of itself, and typically moves a centre by 0.1 eV, or by 0.3 for an early metal's d and 0.7 for a metal's p."}, "notes": ["Our DFT code projects the states on free atoms' orbitals, made orthogonal by Löwdin's method, and our own script averages over energy, so counts and shares are approximate.", "A shell's centre is the mean energy of the middle 80% of its filled states, over all its element's atoms, and its marks are the means around their 10% and 90% points. Its count includes its share of the bonds, so a formally empty shell has one too.", "What a shell has below the lowest energy that is counted, as in the 2s bands of N, O and F, is left out, so its count can be short.", "Energies are from the valence-band top, and states are counted down to −12 eV. A shell may have gaps between its marks, so its centre is a mean and needn't be a level. Weight in a distant band can pull a mark far out, and the centre too.", "The shares of the highest filled and the lowest empty state are means over any states that are degenerate with them. Those within 0.3 eV can differ, since a flatter band nearby can outweigh that state.", "The rest of the states lies in shells that aren't named, such as most elements' outer s, or in no orbital, as between the atoms. Most metals' empty p shells aren't projected on, so their neighbours' counts and shares take in part of that weight.", "The empty d shells of Ra and Sr are projected on for the shares, and not for the counts.", "The d shells of Ra and Sr are wide enough to take in part of the neighbours' states, so their weight in the filled states can be too high.", "The values leave out spin–orbit coupling.", "The remaining notes are on the crystal's structure and ground state.", "Nearly all the compounds of Ra from which the hull is built are copies of like elements' compounds, so a missing competing phase is likelier than usual.", "The gap in r²SCAN is typically 20 to 30% too narrow, by our tests."], "values": {"filled_shells": {"Zr 4d": {"electrons_per_atom": 1.8, "centre_eV": -2.64, "lower_mark_eV": -3.5, "upper_mark_eV": -1.4}, "O 2p": {"electrons_per_atom": 5.1, "centre_eV": -1.57, "lower_mark_eV": -3.2, "upper_mark_eV": -0.3}}, "shares_within_0.3_eV_of_the_valence_band_top_percent": {"O 2p": 95, "Sr 4d": 2, "Zr 4d": 1, "the rest": 2}, "shares_within_0.3_eV_of_the_conduction_band_bottom_percent": {"Zr 4d": 88, "Sr 4d": 5, "O 2p": 3, "Ra 6d": 3, "the rest": 1}, "shares_of_the_highest_filled_state_percent": {"O 2p": 97, "Sr 4d": 1, "Ra 6d": 1, "the rest": 1}, "shares_of_the_lowest_empty_state_percent": {"Zr 4d": 86, "Sr 4d": 5, "Ra 6d": 5, "O 2p": 3, "the rest": 1}}, "structure": {"cell": {"a": 8.281, "b": 8.265, "c": 8.351}, "sites": [["Ra", "2a", 0, 0, 0], ["Sr", "2a", 0, 0, 0.4975], ["Sr", "2b", 0.5, 0, 0.0094], ["Sr", "2b", 0.5, 0, 0.5142], ["Zr", "8f", 0.2545, 0.2489, 0.7553], ["O", "4c", 0.21, 0, 0.7214], ["O", "4c", 0.295, 0, 0.2752], ["O", "4d", 0, 0.2137, 0.2694], ["O", "4e", 0.5, 0.198, 0.7552], ["O", "8f", 0.2632, 0.2266, 0.0055]], "relaxed_in": "r²SCAN", "starting_structure": "a guess, made by putting other elements into another crystal's structure, with its cell estimated from like compounds, by learned potentials and a fit to DFT's volumes"}, "ground_state": {"method": "r²SCAN", "program": "our DFT code", "energy_above_hull_meV_per_atom": 18, "magnetic_order": "none"}, "notes_on_the_results": {"notes": ["The remaining notes are on the crystal's structure and ground state.", "The crystal's relaxation began in space group Pm with 20 atoms in the primitive cell, and ended within 0.03 Å of the higher symmetry of space group Amm2."]}, "run_times": {"this_property": ["Our DFT code, r²SCAN single point with density of states, 2 runs (20 atoms, 75 k-points, 700-point k-mesh for the density of states): 63 s to 3.1 min each on 16 vCPUs.", "Of these, the runs added for the analysis of the shells (methods run: r²SCAN) used 17 vCPU-minutes.", "Of these, the runs added for the analysis of the band edges (methods run: r²SCAN) used 49 vCPU-minutes.", "A calculation may also rest on runs that weren't added for it."]}}